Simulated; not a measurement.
{"title": "Electromigration barriers: the Ca vacancy in CaSi", "crystal": {"formula": "CaSi", "structure": "CrB type", "space group": "Cmcm (63)", "r²SCAN conventional cell's edges in Å, and its angles": [4.544, 10.696, 3.901, 90.0, 90.0, 90.0]}, "method": "Plane-wave PAW DFT in our DFT code, in a periodic cell of 96 sites, at the perfect crystal's lattice at 0 K, with no spin–orbit coupling or zero-point energy. The learned potential PET-MAD proposed the starting structures, and gives none of the values. Structures and vibrations are r²SCAN's, without spin, with 0.25 eV of Gaussian smearing and k-points about 0.22 Å⁻¹ apart. Energies are single points on an interpolated mesh that is three times as fine, extrapolated from 0.15 eV of smearing to none, each with a search for lower electronic and magnetic states at 0.40 Å⁻¹. PBEsol and RPBE take those structures, scaled to their own volumes of the crystal. The smooth cutoff's middle is 360 eV in r²SCAN and 360 eV in the others. Each energy is corrected to zero pressure, by r²SCAN's stress and bulk modulus.", "lab_check": "This method missed its lab check. The main method differed from the measured values of 12 energies of vacancies' formation and migration by 12% on average; 5 elements' activation energies of self-diffusion by 3% on average; 5 elements' diffusion coefficients at high temperatures by a factor of 6.9 on average (all too low); 7 tracers' activation energies in compounds by 27% on average (5 too high); and 4 tracers' diffusion coefficients in compounds by a factor of 110 on average (all too low). Those are in Al, Co, Cu, Mo, MoSi2, Ni2Si, Ni3Al, NiAl, TiAl and W, and we found no firm value for Ru, Rh or Ir. Only the compounds' tracers were outside our limits. Compounds were taken as exactly stoichiometric, though a slight excess of one element can move their energies by more than these misses.", "our_tests": "In r²SCAN, in five or six crystals of high symmetry, cells of over twice the size moved 24 single defects' formation energies by 2% on average (0.13 eV at most), and 10 vacancies' barriers by 2% (0.08 eV). One of those cells' 9 searches for an interstitial missed its lowest form, by 0.2 eV. Denser k-points moved such energies by under 1% on average, and prefactors by up to threefold. A second search, on another potential, repeated 20 of 20 defects' barriers, and VASP's single points differed on 13 by under 1% on average (0.04 eV at most). A search can still miss a lower form or route. ", "about": "As this defect travels it carries 1 Ca atom the other way. A migration barrier is the highest saddle of the lowest route found on which the defect advances without end, over the lowest form that has the same atoms, which needn't lie on that route. How much it carries depends on its number too, so the activation energy adds its formation energy, with atoms taken from or given to the bulk. That is an effective energy at 300 °C, with the chemical potentials that the bulk's single defects set at the exact composition. Rates are from classical harmonic transition-state theory, with the forms in equilibrium with each other, and are poor for barriers under about 0.15 eV. All methods use r²SCAN's vibrations of all the free atoms, in which any mode under 1.0 THz counts as that, but for a saddle's unstable one. Diffusion is that of a walk on the listed hops. A hop with no prefactor of its own takes that of r²SCAN's limiting one, and a form with no vibrations of its own takes the entropy of r²SCAN's lowest. The walk's count of parallel paths can be threefold off. The temperatures stand for a working chip, an accelerated test and the hottest step in making its wiring, at zero pressure. The current's force isn't calculated here. Lengths are in Å, volumes in Å³, charges in e and moments in μB. Bader charges are rough, and are left out where the program found their basins unstable.", "search": {"about": "The potential tried hops of near atoms of either element into an empty site, and of two in a chain where one alone fell back. The defect had to stay within about 5 Å across, with at most three further misplaced atoms or empty sites. It sought no saddle over 7 eV. r²SCAN screened the likely hops by single points, and refined the lowest routes by climbing-image elastic bands.", "on the potential": {"forms": 27, "elastic bands": 26}, "in r²SCAN": {"single points": 5, "relaxations": 1, "elastic bands": 2}}, "effective formation energy of its lowest form, eV": {"r²SCAN": 1.41, "PBEsol": 1.57, "RPBE": 1.23, "spread": "0.34 eV, or 24% of their mean size"}, "supercell": [[-9.0873, -10.6957, 0.0], [9.0873, -10.6957, 0.0], [-9.0873, 0.0, 11.703]], "perfect crystal, in r²SCAN": {"Si": {"mean Bader charge": -1.33, "mean Bader volume": 32.3}, "Ca": {"mean Bader charge": 1.33, "mean Bader volume": 15.1}}, "forms, with energies over each method's lowest": [{"form": 1, "energy, eV": {"r²SCAN": 0.0, "PBEsol": 0.0, "RPBE": 0.0}, "in r²SCAN": {"parts": [{"part": "Ca vacancy", "neighbours": {"Si": "4 at 3.12, 2 at 3.21, 1 at 3.24", "Ca": "2 at 3.41, 4 at 3.74"}, "neighbours in the perfect cell": {"Si": "4 at 3.09, 1 at 3.13, 2 at 3.17", "Ca": "2 at 3.54, 4 at 3.83"}, "neighbours' mean Bader charges": {"Si": -1.2, "Ca": 1.35}}], "structure": {"elements, in order": "Si48Ca47", "positions": [[-11.3589, -10.0723, 10.7276], [-11.359, -11.4875, 8.7555], [-6.8257, -9.9489, 6.8322], [-6.8154, -11.4164, 4.8761], [-6.8332, -9.9481, 10.7277], [-6.8247, -11.4162, 8.7774], [-4.5412, -4.6192, 6.8178], [-4.5443, -6.0774, 4.8629], [-4.5216, -4.6205, 10.728], [-4.528, -6.0839, 8.7732], [-4.5555, -15.2953, 6.8318], [-4.5448, -16.7729, 4.8893], [-4.6056, -15.313, 10.7275], [-4.5839, -16.7539, 8.7734], [-2.272, -9.9733, 2.9177], [-2.2719, -11.4874, 0.9969], [-2.272, -9.9671, 6.8332], [-2.2721, -11.4218, 4.8756], [-2.2718, -9.9809, 10.7279], [-2.2722, -11.4542, 8.7801], [0.0116, -4.5997, 2.9201], [0.0401, -6.0584, 0.9783], [-9.0898, -15.3149, 6.8177], [0.0004, -6.0776, 4.8628], [-9.1091, -15.3162, 10.7281], [-9.103, -16.7794, 8.7732], [-6.8049, -9.9487, 2.92], [-6.8065, -11.416, 0.9749], [-0.0021, -15.3145, 2.9352], [-0.0157, -16.7794, 0.98], [-9.0755, -4.5998, 6.8319], [0.0009, -16.7732, 4.8893], [-9.0252, -4.6178, 10.7272], [-9.0462, -6.0585, 8.7731], [2.2611, -9.9487, 2.9203], [2.2627, -11.416, 0.9753], [2.2818, -9.9489, 6.8323], [2.2719, -11.4163, 4.8763], [-15.8851, -9.9479, 10.7277], [-6.8064, -0.7203, 8.7775], [-4.5413, -15.3147, 2.9348], [-4.5283, -16.7795, 0.9797], [-4.5547, -4.5996, 2.9202], [-4.584, -6.058, 0.9787], [-2.2719, -20.6627, 2.9193], [6.8152, -11.4543, 0.9725], [-11.3592, -9.9734, 6.8347], [-11.3591, -11.4218, 4.8769], [-11.3589, -14.574, 8.7648], [-6.8133, -6.8291, 6.8336], [-6.8158, -14.55, 4.8761], [-6.7947, -6.8148, 10.7274], [-6.8379, -14.5575, 8.7775], [-4.5464, -1.476, 6.8262], [-4.5438, -9.2115, 4.8736], [-13.6326, -12.1781, 10.7279], [-4.5421, -9.2222, 8.7805], [-4.5458, -12.1746, 6.8309], [-4.5442, -19.9072, 4.8787], [-4.5506, -12.1942, 10.7278], [-13.5699, -9.1727, 8.8238], [-2.2715, -6.8188, 2.8839], [-2.2717, -14.5739, 0.9882], [-2.272, -6.8331, 6.8143], [-2.2719, -14.5613, 4.8936], [-11.359, -17.536, 10.7281], [-2.2717, -14.6762, 8.8535], [-9.0855, -12.1743, 2.9212], [-0.0609, -9.1732, 0.9287], [-9.0845, -12.1718, 6.8258], [-0.0001, -9.2116, 4.8735], [-9.0855, -12.1782, 10.7279], [-0.0018, -9.222, 8.7805], [-6.8169, -6.8287, 2.9188], [2.2937, -3.8615, 0.9745], [0.0027, -12.1714, 2.9267], [-0.0017, -19.9177, 0.9725], [0.0017, -12.1743, 6.8309], [-9.0868, -9.2119, 4.8786], [-9.0807, -1.4989, 10.7277], [-9.1478, -9.173, 8.8236], [2.2733, -6.8289, 2.9191], [2.2498, -14.5574, 0.9752], [-6.8176, -17.5245, 6.8338], [-6.8151, -3.8542, 4.8764], [-6.8359, -17.5102, 10.7278], [-6.793, -3.8614, 8.7778], [-4.5464, -12.1714, 2.9263], [4.545, -9.2222, 0.9723], [4.5415, -12.1745, 2.9213], [-4.4829, -9.1729, 0.9282], [-2.2719, -17.5289, 2.9386], [-2.2717, -3.9802, 0.898], [-2.2717, -17.5145, 6.868], [-2.2719, -3.8661, 4.8589]]}}}], "hops, with energies likewise": [{"hop": 1, "from form": 1, "to form": 1, "moves": ["Ca goes 3.27 Å along about ⟨01-2⟩, from Ca's site to Ca's site"], "saddle, eV": {"r²SCAN": 1.24, "PBEsol": 1.17, "RPBE": 1.11}, "r²SCAN Vineyard prefactor from form 1, THz": 3.0}, {"hop": 2, "from form": 1, "to form": 1, "moves": ["Ca goes 3.66 Å along about ⟨212⟩, from Ca's site to Ca's site"], "saddle, eV": {"r²SCAN": 1.28, "PBEsol": 1.24, "RPBE": 1.17}, "r²SCAN Vineyard prefactor from form 1, THz": 10.0}], "directions": {"along a": {"the hops in one period of r²SCAN's route, each in some orientation and sense": [2, 2], "limiting hop": {"r²SCAN": 2, "PBEsol": 2, "RPBE": 2}, "migration barrier, eV": {"r²SCAN": 1.28, "PBEsol": 1.24, "RPBE": 1.17, "spread": "0.11 eV, or 9% of their mean size"}, "activation energy, with its formation, eV": {"r²SCAN": 2.68, "PBEsol": 2.81, "RPBE": 2.4, "spread": "0.42 eV, or 16% of their mean size"}, "r²SCAN migration volume": 5.3, "rates": {"r²SCAN unstable mode, i THz": 3.1, "r²SCAN Vineyard prefactor from form 1, in the fixed cell, THz": 10.0, "prefactor with thermal expansion, as used, THz": 26.0, "log10 of the passages over one such saddle each way, per second, over the number of defects in the lowest form": {"100 °C": {"r²SCAN": -3.8, "PBEsol": -3.3, "RPBE": -2.4, "spread": 1.4}, "300 °C": {"r²SCAN": 2.2, "PBEsol": 2.5, "RPBE": 3.1, "spread": 0.9}, "400 °C": {"r²SCAN": 3.9, "PBEsol": 4.1, "RPBE": 4.7, "spread": 0.8}}}, "log10 of the defect's own diffusion coefficient at 300 °C, in cm²/s": {"r²SCAN": -12.8, "PBEsol": -12.5, "RPBE": -11.8}, "limiting saddle, in r²SCAN": {"moving atoms": [{"element": "Ca", "off the straight line": 0.0, "neighbours": {"Si": "2 at 2.77, 2 at 3.59", "Ca": "2 at 3.43"}, "Bader charge": 1.36, "Bader volume": 17.5}], "structure": {"elements, in order": "Si48Ca47", "positions": [[-11.2149, -10.2223, 10.8557], [-11.294, -11.4713, 8.7903], [-6.807, -9.9489, 6.837], [-6.825, -11.4146, 4.8828], [-6.7952, -9.9572, 10.753], [-6.793, -11.4109, 8.7897], [-4.5465, -4.5981, 6.806], [-4.5435, -6.091, 4.8577], [-4.5313, -4.6046, 10.7133], [-4.5489, -6.071, 8.7617], [-4.5737, -15.162, 6.7137], [-4.5639, -16.742, 4.8567], [-4.6088, -15.268, 10.7146], [-4.6878, -16.5171, 8.6493], [-2.2515, -9.9974, 2.9453], [-2.2417, -11.5774, 1.0883], [-2.276, -9.9624, 6.844], [-2.2611, -11.4262, 4.8969], [-2.2665, -9.9726, 10.7432], [-2.2841, -11.4391, 8.7916], [-0.0047, -4.6019, 2.9081], [0.031, -6.0664, 0.9714], [-9.1036, -15.3133, 6.8015], [-0.0052, -6.0798, 4.8527], [-9.1097, -15.3284, 10.7152], [-9.1075, -16.782, 8.7521], [-6.8169, -9.9579, 2.9345], [-6.8112, -11.4044, 0.9631], [0.0096, -15.3247, 2.9192], [-0.0084, -16.7904, 0.9649], [-9.0914, -4.6393, 6.839], [0.0015, -16.7815, 4.8676], [-9.0506, -4.63, 10.7156], [-9.1811, -6.1288, 8.8005], [2.277, -9.9637, 2.9493], [2.2881, -11.4259, 1.0006], [2.2409, -9.9771, 6.8305], [2.2764, -11.4416, 4.8938], [-15.8088, -9.9149, 10.7045], [-6.8521, -0.7178, 8.7893], [-4.5544, -15.3131, 2.905], [-4.5394, -16.7769, 0.9579], [-4.5359, -4.6648, 2.8729], [-4.5642, -6.1418, 0.8864], [-2.2719, -20.6483, 2.9442], [6.8184, -11.4455, 0.996], [-11.3384, -9.9018, 6.9154], [-11.3668, -11.3787, 4.929], [-11.3665, -14.5568, 8.7591], [-6.8279, -6.8248, 6.8339], [-6.8503, -14.5373, 4.8459], [-6.8114, -6.817, 10.7209], [-6.8845, -14.5104, 8.7484], [-4.5394, -1.3739, 6.9114], [-4.5405, -9.2143, 4.8813], [-13.6206, -12.1011, 10.6874], [-4.5361, -9.2092, 8.7908], [-4.5453, -12.1404, 6.827], [-4.5543, -19.8978, 4.9326], [-4.5362, -12.1824, 10.7459], [-12.4949, -8.0218, 9.7524], [-2.2612, -6.8415, 2.8694], [-2.2701, -14.5989, 0.975], [-2.2806, -6.8272, 6.8087], [-2.2539, -14.5387, 4.8515], [-11.3666, -17.5301, 10.7141], [-2.2821, -14.6382, 8.8176], [-9.097, -12.1664, 2.9311], [-0.0144, -9.1886, 0.972], [-9.0845, -12.1601, 6.834], [0.0073, -9.2155, 4.8922], [-9.0181, -12.2289, 10.7565], [-0.004, -9.2266, 8.784], [-6.815, -6.8396, 2.9042], [2.2808, -3.8572, 0.9495], [0.0348, -12.202, 2.9561], [0.0125, -19.9145, 0.9681], [-0.0089, -12.1864, 6.8525], [-9.0877, -9.204, 4.8978], [-9.0874, -1.4949, 10.7316], [-9.0609, -9.2289, 8.8313], [2.2645, -6.8281, 2.9097], [2.269, -14.5792, 0.968], [-6.801, -17.5507, 6.83], [-6.8057, -3.8772, 4.8709], [-6.8417, -17.5104, 10.6736], [-6.8153, -3.853, 8.7733], [-4.5615, -12.2007, 2.9505], [4.5525, -9.2163, 0.9933], [4.5563, -12.1804, 2.9492], [-4.506, -9.2783, 1.051], [-2.2749, -17.5251, 2.9206], [-2.276, -3.974, 0.8905], [-2.3093, -17.4609, 6.751], [-2.2845, -3.8632, 4.8528]]}}}, "along b": {"the hops in one period of r²SCAN's route, each in some orientation and sense": [2, 1], "limiting hop": {"r²SCAN": 2, "PBEsol": 2, "RPBE": 2}, "energies and rates": "the same as along a", "log10 of the defect's own diffusion coefficient at 300 °C, in cm²/s": {"r²SCAN": -12.5, "PBEsol": -12.0, "RPBE": -11.4}}, "along c": {"the hops in one period of r²SCAN's route, each in some orientation and sense": [1, 1], "limiting hop": {"r²SCAN": 1, "PBEsol": 1, "RPBE": 1}, "migration barrier, eV": {"r²SCAN": 1.24, "PBEsol": 1.17, "RPBE": 1.11, "spread": "0.13 eV, or 11% of their mean size"}, "activation energy, with its formation, eV": {"r²SCAN": 2.65, "PBEsol": 2.74, "RPBE": 2.34, "spread": "0.40 eV, or 16% of their mean size"}, "r²SCAN migration volume": 8.7, "rates": {"r²SCAN unstable mode, i THz": 3.6, "r²SCAN Vineyard prefactor from form 1, in the fixed cell, THz": 3.0, "prefactor with thermal expansion, as used, THz": 14.0, "log10 of the passages over one such saddle each way, per second, over the number of defects in the lowest form": {"100 °C": {"r²SCAN": -3.6, "PBEsol": -2.6, "RPBE": -1.9, "spread": 1.7}, "300 °C": {"r²SCAN": 2.3, "PBEsol": 2.9, "RPBE": 3.4, "spread": 1.1}, "400 °C": {"r²SCAN": 3.9, "PBEsol": 4.4, "RPBE": 4.8, "spread": 0.9}}}, "log10 of the defect's own diffusion coefficient at 300 °C, in cm²/s": {"r²SCAN": -12.7, "PBEsol": -12.3, "RPBE": -11.7}, "limiting saddle, in r²SCAN": {"moving atoms": [{"element": "Ca", "off the straight line": 0.0, "neighbours": {"Si": "4 at 2.82", "Ca": "2 at 3.31"}, "Bader charge": 1.34, "Bader volume": 16.2}], "structure": {"elements, in order": "Si48Ca47", "positions": [[-11.359, -10.0397, 10.7196], [-11.3591, -11.4674, 8.7542], [-6.8094, -9.9657, 6.8281], [-6.7978, -11.4327, 4.8815], [-6.823, -9.9636, 10.7304], [-6.8078, -11.4277, 8.7745], [-4.5203, -4.6188, 6.8075], [-4.5298, -6.074, 4.8443], [-4.4912, -4.6198, 10.7327], [-4.4913, -6.0759, 8.7723], [-4.568, -15.3399, 6.8457], [-4.5648, -16.798, 4.8948], [-4.7977, -15.2814, 10.7533], [-4.7977, -16.8058, 8.7517], [-2.2718, -9.9754, 2.9151], [-2.2718, -11.474, 0.9885], [-2.2718, -9.9174, 6.8133], [-2.2718, -11.416, 4.8868], [-2.2718, -9.924, 10.7506], [-2.2718, -11.3518, 8.7852], [0.0212, -4.5933, 2.9072], [0.0245, -6.0515, 0.9563], [-9.1106, -15.3145, 6.8076], [-0.0139, -6.074, 4.8444], [-9.1397, -15.3155, 10.7327], [-9.1396, -16.7717, 8.7723], [-6.7978, -9.9587, 2.9205], [-6.8094, -11.4257, 0.9738], [-0.0139, -15.3173, 2.9576], [-0.0233, -16.7726, 0.9945], [-9.0628, -4.6442, 6.8458], [0.0212, -16.798, 4.8949], [-8.8331, -4.5856, 10.7533], [-8.8332, -6.1102, 8.7516], [2.2542, -9.9587, 2.9205], [2.2657, -11.4257, 0.9738], [2.2657, -9.9657, 6.8281], [2.2542, -11.4327, 4.8815], [-15.8951, -9.9637, 10.7304], [-6.823, -0.7321, 8.7745], [-4.5297, -15.3173, 2.9576], [-4.5203, -16.7726, 0.9945], [-4.5648, -4.5933, 2.9071], [-4.5681, -6.0515, 0.9563], [-2.2718, -20.6644, 2.9256], [6.8155, -11.4312, 0.9711], [-11.3591, -9.9602, 6.8308], [-11.3591, -11.4227, 4.8764], [-11.3591, -14.5633, 8.7644], [-6.7466, -6.8507, 6.8016], [-6.8104, -14.5559, 4.8857], [-6.7378, -6.8408, 10.7449], [-6.8931, -14.5506, 8.7601], [-4.5449, -1.4723, 6.8212], [-4.5376, -9.2163, 4.868], [-13.6258, -12.1723, 10.7264], [-4.5385, -9.2191, 8.7785], [-4.4949, -12.2147, 6.8765], [-4.5586, -19.9188, 4.8768], [-4.5063, -12.2123, 10.6898], [-13.5936, -9.1791, 8.8151], [-2.2718, -6.8115, 2.8543], [-2.2718, -14.5656, 1.004], [-2.2718, -6.8257, 6.798], [-2.2718, -14.5799, 4.9476], [-11.3591, -17.5239, 10.7406], [-2.2719, -16.0435, 9.7525], [-9.0722, -12.1683, 2.9251], [-0.0487, -9.1767, 0.9255], [-9.086, -12.168, 6.8211], [-0.006, -9.2162, 4.868], [-9.0924, -12.1723, 10.7264], [-0.0051, -9.2191, 8.7785], [-6.8105, -6.8354, 2.9163], [2.3406, -3.845, 1.0004], [-0.006, -12.1751, 2.9339], [0.0012, -19.9192, 0.9808], [-0.0487, -12.2148, 6.8765], [-9.0722, -9.2231, 4.8769], [-9.1246, -1.5166, 10.6898], [-9.1246, -9.1791, 8.8151], [2.2668, -6.8355, 2.9164], [2.203, -14.5407, 1.0004], [-6.8843, -17.5464, 6.8016], [-6.8204, -3.8602, 4.8856], [-6.8931, -17.5365, 10.7449], [-6.7378, -3.8549, 8.7601], [-4.5376, -12.1751, 2.9339], [4.5424, -9.2235, 0.9808], [4.5286, -12.1682, 2.9251], [-4.4949, -9.1767, 0.9255], [-2.2718, -17.5316, 2.9472], [-2.2718, -3.8561, 1.0011], [-2.2718, -17.5352, 6.801], [-2.2718, -3.8598, 4.8548]]}}}}, "for reference, copper's vacancy, calculated alike": {"migration barrier, eV": {"r²SCAN": 0.81, "PBEsol": 0.82, "RPBE": 0.69}, "activation energy, with its formation, eV": {"r²SCAN": 1.96, "PBEsol": 2.07, "RPBE": 1.68}}, "doubts": ["Some of these results are doubtful; see the notes after them."], "notes_on_the_results": {"doubts": ["Among the single defects, which set the chemical potentials: The search found other magnetic states, lower by up to 0.09 eV in r²SCAN. Their energies are used, but their structures weren't relaxed again. r²SCAN tends to overstate metals' magnetism."]}, "run_times": ["r²SCAN relaxation of the crystal, and its stresses in each functional, in our DFT code (4 atoms): 93 s on 16 vCPUs (AMD EPYC).", "r²SCAN relaxation in our DFT code, 2 runs (95 to 96 atoms): 14 to 48 s each on 16 vCPUs (AMD EPYC, Intel Xeon).", "r²SCAN single point, with a search for lower electronic states, in our DFT code (96 atoms): 173 s on 16 vCPUs (AMD EPYC).", "PBEsol single point, with a search for lower electronic states, in our DFT code (96 atoms): 114 s on 16 vCPUs (AMD EPYC).", "RPBE single point, with a search for lower electronic states, in our DFT code (96 atoms): 136 s on 16 vCPUs (AMD EPYC).", "r²SCAN vibrations in our DFT code, 5 runs (95 to 96 atoms): 13 to 203 s each on one H200.", "search for forms and paths on a learned potential (95 atoms): 592 s on 16 vCPUs (AMD EPYC).", "r²SCAN single points on proposed structures in our DFT code (95 atoms): 162 s on 16 vCPUs (AMD EPYC).", "r²SCAN climbing-image elastic band in our DFT code, 2 runs (95 atoms): 15 to 20 s each on one H200.", "r²SCAN single point, with a search for lower electronic states, in our DFT code, 3 runs (95 atoms): 13 to 14 s each on one H200.", "PBEsol single point, with a search for lower electronic states, in our DFT code, 3 runs (95 atoms): 11 to 13 s each on one H200.", "RPBE single point, with a search for lower electronic states, in our DFT code, 3 runs (95 atoms): 12 to 17 s each on one H200."]}